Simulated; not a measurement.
{"formula": "Y4GeO8", "space_group": "Pnma", "property": "phonon spectrum", "method": {"name": "harmonic phonons by finite displacements in r²SCAN", "program": "The DFT code for the forces and phonopy 4.13 for the interpolation, with our own scripts for the force constants and sums", "known_error": "In our tests of r²SCAN on insulators without moments, the highest optical frequency at Γ, without any longitudinal shift, was typically 1.3% from the measured one (91 crystals) and the entropy at 298 K 1.2% (62), with nine in ten within about 6 and 4%, but one soft polar mode was 30% too low."}, "notes": ["The force constants are from frozen waves at 8 distinct wavevectors, on a superlattice that is at least 10 Å across.", "The LO–TO splitting is from Born charges and ε∞ found by perturbation theory with r²SCAN.", "The sums over the modes are given whether or not the crystal survives to each temperature, and leave out anharmonicity and thermal expansion.", "An instability between the calculated wavevectors could be missed, as could a weak one to a uniform strain.", "The Debye temperature is that of a Debye spectrum with the same mean frequency, and can lie far from the usual one, which rests on the sound waves.", "The dispersion's lines are in the reciprocal axes of the conventional cell, and run from Γ up to the wave that doubles the primitive cell. A point with * is interpolated, which is least sure for the lowest branches, and can make a real mode imaginary. At ζ = 0 the longitudinal modes have their shift for that direction. Only the lowest and the highest modes are listed, and … stands for the rest.", "Wavevectors q are in the reciprocal axes of the conventional cell.", "The remaining notes are on the crystal's structure and ground state.", "The gap in r²SCAN is typically 20 to 30% too narrow, by our tests."], "structure": {"cell": {"a": 18.201, "b": 7.098, "c": 5.438}, "sites": [["Y", "4c", 0.0202, 0.25, 0.0251], ["Y", "4c", 0.2157, 0.25, 0.0289], ["Y", "8d", 0.0975, 0.0067, 0.531], ["Ge", "4c", 0.3205, 0.25, 0.491], ["O", "4c", 0.1215, 0.25, 0.2767], ["O", "4c", 0.1214, 0.25, 0.7764], ["O", "4c", 0.3356, 0.25, 0.8132], ["O", "4c", 0.4016, 0.25, 0.3114], ["O", "8d", 0.0095, 0.5258, 0.2575], ["O", "8d", 0.2261, 0.5557, 0.8645]], "relaxed_in": "r²SCAN", "starting_structure": "a guess, made by putting other elements into another crystal's structure, and relaxing or resizing it with learned potentials"}, "values": {"has_imaginary_modes": false, "highest_frequency_cm-1": 780, "optical_frequencies_at_gamma_cm-1": [34, 56, 58, 62, 70, 70, 70, 99, 106, 110, 114, 119, 120, 124, 126, 127, 138, 139, 148, 153, 154, 154, 156, 157, 158, 160, 165, 168, 169, 171, 174, 174, 174, 178, 187, 187, 190, 195, 199, 199, 201, 206, 207, 213, 214, 216, 217, 219, 221, 223, 229, 233, 246, 247, 256, 258, 262, 269, 271, 274, 279, 280, 287, 293, 294, 294, 298, 299, 304, 306, 307, 309, 309, 309, 312, 314, 320, 331, 332, 334, 334, 338, 340, 343, 344, 344, 346, 348, 352, 352, 354, 355, 360, 367, 370, 380, 382, 384, 385, 395, 397, 397, 398, 399, 400, 407, 410, 413, 416, 419, 432, 434, 435, 437, 447, 450, 463, 464, 491, 493, 494, 501, 502, 523, 553, 565, 566, 566, 566, 574, 584, 586, 596, 615, 618, 619, 619, 672, 672, 674, 675, 705, 705, 716, 724, 724, 739, 746, 750, 767, 768, 779, 779], "frequencies_at_zone_boundary_cm-1": {"q = (1/2, 0, 0)": [30, 30, 32, 32, 47, 47, 56, 56, 84, 84, 92, 92, 110, 110, 118, 118, 130, 130, 138, 138, 150, 150, 150, 150, 158, 158, 160, 160, 161, 161, 170, 170, 173, 173, 174, 174, 181, 181, 190, 190, 192, 192, 200, 200, 208, 208, 213, 213, 216, 216, 226, 226, 229, 229, 229, 229, 257, 257, 263, 263, 270, 270, 270, 270, 289, 289, 289, 289, 298, 298, 304, 304, 305, 305, 311, 311, 312, 312, 318, 318, 334, 334, 334, 334, 339, 339, 339, 339, 348, 348, 352, 352, 355, 355, 358, 358, 375, 375, 384, 384, 388, 388, 396, 396, 399, 399, 408, 408, 408, 408, 415, 415, 433, 433, 434, 434, 443, 443, 464, 464, 491, 491, 493, 493, 502, 502, 553, 553, 566, 566, 566, 566, 585, 585, 597, 597, 618, 618, 619, 619, 672, 672, 675, 675, 705, 705, 724, 724, 742, 742, 754, 754, 768, 768, 779, 779], "q = (1/2, 0, 1/2)": [51, 51, 85, 85, 85, 85, 92, 92, 101, 101, 116, 116, 119, 119, 125, 125, 129, 129, 130, 130, 136, 136, 147, 147, 149, 149, 149, 149, 154, 154, 168, 168, 174, 174, 174, 174, 177, 177, 196, 196, 198, 198, 202, 202, 205, 205, 207, 207, 220, 220, 226, 226, 237, 237, 246, 246, 256, 256, 261, 261, 269, 269, 269, 269, 270, 270, 271, 271, 277, 277, 291, 291, 295, 295, 319, 319, 333, 333, 336, 336, 336, 336, 352, 352, 354, 354, 359, 359, 365, 365, 373, 373, 383, 383, 384, 384, 394, 394, 399, 399, 407, 407, 409, 409, 422, 422, 429, 429, 431, 431, 432, 432, 441, 441, 450, 450, 450, 450, 463, 463, 464, 464, 474, 474, 534, 534, 534, 534, 535, 535, 560, 560, 563, 563, 572, 572, 589, 589, 596, 596, 706, 706, 707, 707, 714, 714, 714, 714, 723, 723, 728, 728, 773, 773, 775, 775], "q = (0, 0, 1/2)": [53, 53, 83, 83, 85, 85, 95, 95, 101, 101, 108, 108, 119, 119, 121, 121, 134, 134, 136, 136, 137, 137, 142, 142, 149, 149, 152, 152, 158, 158, 163, 163, 172, 172, 174, 174, 179, 179, 196, 196, 199, 199, 202, 202, 205, 205, 208, 208, 219, 219, 227, 227, 235, 235, 246, 246, 256, 256, 260, 260, 268, 268, 269, 269, 270, 270, 272, 272, 279, 279, 290, 290, 295, 295, 319, 319, 333, 333, 336, 336, 336, 336, 347, 347, 359, 359, 365, 365, 367, 367, 371, 371, 373, 373, 391, 391, 391, 391, 399, 399, 407, 407, 412, 412, 422, 422, 424, 424, 432, 432, 436, 436, 441, 441, 447, 447, 450, 450, 462, 462, 465, 465, 474, 474, 534, 534, 534, 534, 535, 535, 560, 560, 562, 562, 572, 572, 589, 589, 596, 596, 704, 704, 708, 708, 714, 714, 714, 714, 724, 724, 727, 727, 773, 773, 775, 775], "q = (0, 1/2, 0)": [63, 63, 73, 73, 76, 76, 87, 87, 92, 92, 94, 94, 104, 104, 107, 107, 133, 133, 145, 145, 147, 147, 149, 149, 151, 151, 164, 164, 164, 164, 166, 166, 179, 179, 184, 184, 188, 188, 189, 189, 192, 192, 195, 195, 205, 205, 216, 216, 217, 217, 234, 234, 236, 236, 239, 239, 256, 256, 256, 256, 260, 260, 262, 262, 274, 274, 284, 284, 296, 296, 298, 298, 307, 307, 312, 312, 315, 315, 319, 319, 324, 324, 329, 329, 333, 333, 337, 337, 350, 350, 354, 354, 357, 357, 366, 366, 368, 368, 369, 369, 382, 382, 390, 390, 403, 403, 407, 407, 409, 409, 417, 417, 427, 427, 437, 437, 457, 457, 458, 458, 493, 493, 493, 493, 540, 540, 549, 549, 550, 550, 561, 561, 593, 593, 594, 594, 617, 617, 617, 617, 672, 672, 672, 672, 717, 717, 718, 718, 744, 744, 746, 746, 777, 777, 778, 778], "q = (1/2, 1/2, 0)": [69, 69, 69, 69, 80, 80, 80, 80, 94, 94, 94, 94, 107, 107, 107, 107, 134, 134, 134, 134, 151, 151, 151, 151, 159, 159, 159, 159, 163, 163, 163, 163, 181, 181, 181, 181, 187, 187, 187, 187, 198, 198, 198, 198, 210, 210, 210, 210, 224, 224, 224, 224, 238, 238, 238, 238, 256, 256, 256, 256, 262, 262, 262, 262, 280, 280, 280, 280, 297, 297, 297, 297, 310, 310, 310, 310, 315, 315, 315, 315, 327, 327, 327, 327, 336, 336, 336, 336, 351, 351, 351, 351, 361, 361, 361, 361, 369, 369, 369, 369, 387, 387, 387, 387, 406, 406, 406, 406, 409, 409, 409, 409, 434, 434, 434, 434, 457, 457, 457, 457, 493, 493, 493, 493, 543, 543, 543, 543, 557, 557, 557, 557, 593, 593, 593, 593, 617, 617, 617, 617, 672, 672, 672, 672, 717, 717, 717, 717, 745, 745, 745, 745, 777, 777, 777, 777], "q = (0, 1/2, 1/2)": [79, 79, 84, 84, 99, 99, 109, 109, 112, 112, 120, 120, 128, 128, 139, 139, 140, 140, 144, 144, 147, 147, 150, 150, 153, 153, 156, 156, 169, 169, 172, 172, 174, 174, 176, 176, 181, 181, 185, 185, 191, 191, 195, 195, 202, 202, 205, 205, 220, 220, 221, 221, 231, 231, 232, 232, 252, 252, 253, 253, 261, 261, 261, 261, 268, 268, 278, 278, 284, 284, 289, 289, 317, 317, 325, 325, 329, 329, 332, 332, 347, 347, 357, 357, 358, 358, 363, 363, 365, 365, 365, 365, 379, 379, 381, 381, 384, 384, 393, 393, 404, 404, 408, 408, 413, 413, 416, 416, 432, 432, 432, 432, 445, 445, 448, 448, 459, 459, 459, 459, 486, 486, 486, 486, 518, 518, 520, 520, 554, 554, 554, 554, 570, 570, 571, 571, 586, 586, 588, 588, 697, 697, 697, 697, 712, 712, 713, 713, 736, 736, 736, 736, 773, 773, 773, 773], "q = (1/2, 1/2, 1/2)": [85, 85, 85, 85, 98, 98, 98, 98, 114, 114, 114, 114, 139, 139, 139, 139, 143, 143, 143, 143, 148, 148, 148, 148, 154, 154, 154, 154, 170, 170, 170, 170, 174, 174, 174, 174, 184, 184, 184, 184, 193, 193, 193, 193, 202, 202, 202, 202, 219, 219, 219, 219, 235, 235, 235, 235, 253, 253, 253, 253, 260, 260, 260, 260, 274, 274, 274, 274, 286, 286, 286, 286, 320, 320, 320, 320, 331, 331, 331, 331, 354, 354, 354, 354, 358, 358, 358, 358, 367, 367, 367, 367, 380, 380, 380, 380, 388, 388, 388, 388, 409, 409, 409, 409, 413, 413, 413, 413, 432, 432, 432, 432, 447, 447, 447, 447, 459, 459, 459, 459, 486, 486, 486, 486, 519, 519, 519, 519, 554, 554, 554, 554, 570, 570, 570, 570, 587, 587, 587, 587, 697, 697, 697, 697, 713, 713, 713, 713, 736, 736, 736, 736, 773, 773, 773, 773]}, "dispersion_cm-1": {"(ζ, 0, 0)": {"ζ = 0": [0, 0, 0, 34, 57, 58, 62, 70, 70, 71, 99, 106, 110, 114, 119, 120, 124, "…", 757, 767, 769, 779, 779], "ζ = 1/4*": [15, 16, 24, 42, 45, 48, 63, 66, 72, 80, 96, 99, 108, 112, 119, "…", 756, 767, 768, 779, 779], "ζ = 1/2": [30, 30, 32, 32, 47, 47, 56, 56, 84, 84, 92, 92, 110, 110, 118, 118, 130, 130, 137, 137, 150, 150, 150, 150, 158, 158, 160, 160, 161, 161, "…", 724, 724, 742, 742, 754, 754, 768, 768, 779, 779]}, "(0, ζ, 0)": {"ζ = 0": [0, 0, 0, 34, 56, 58, 62, 70, 70, 71, 99, 106, 110, 114, 119, 120, 124, "…", 755, 767, 769, 779, 779], "ζ = 1/4*": [37, 40, 50, 57, 65, 69, 73, 79, 79, 94, 103, 105, 106, 116, 118, "…", 755, 771, 772, 779, 779], "ζ = 1/2": [63, 63, 73, 73, 76, 76, 87, 87, 92, 92, 94, 94, 104, 104, 107, 107, 133, 133, 145, 145, 147, 147, 149, 149, 151, 151, 164, 164, 164, 164, "…", 718, 718, 744, 744, 746, 746, 777, 777, 778, 778]}, "(0, 0, ζ)": {"ζ = 0": [0, 0, 0, 34, 56, 58, 62, 70, 71, 73, 99, 110, 112, 114, 119, 120, 124, "…", 750, 767, 779, 779, 779], "ζ = 1/4*": [38, 50, 51, 61, 63, 70, 82, 93, 101, 106, 112, 114, 118, 118, 120, "…", 737, 769, 776, 777, 779], "ζ = 1/2": [53, 53, 83, 83, 85, 85, 95, 95, 101, 101, 108, 108, 119, 119, 121, 121, 134, 134, 136, 136, 137, 137, 142, 142, 149, 149, 152, 152, 158, 158, "…", 714, 714, 714, 714, 724, 724, 727, 727, 773, 773, 775, 775]}}, "density_of_states": {"bin_width_cm-1": 40, "percent_of_modes": [0, 3, 6, 9, 9, 7, 7, 7, 9, 8, 7, 4, 2, 4, 4, 2, 1, 4, 3, 3]}, "mean_frequency_cm-1": 347, "mean_frequency_by_element_cm-1": {"Y": 196, "Ge": 298, "O": 428}, "debye_temperature_of_the_mean_frequency_K": 665, "widest_gap_cm-1": 53, "branch_groups": [{"branches": 140, "range_cm-1": [0, 619], "kinetic_energy_percent": {"O": 59, "Y": 34}}, {"branches": 12, "range_cm-1": [672, 757], "kinetic_energy_percent": {"O": 85, "Ge": 14}}, {"branches": 4, "range_cm-1": [767, 780], "kinetic_energy_percent": {"O": 93}}], "zero_point_energy_meV_per_atom": 64.5, "vibrational_free_energy_meV_per_atom": {"50 K": 64, "100 K": 63, "200 K": 54, "298 K": 38, "600 K": -49, "1000 K": -221}, "vibrational_entropy_J_per_K_mol_atoms": {"50 K": 1.1, "100 K": 4.5, "200 K": 12.6, "298 K": 19.6, "600 K": 34.7, "1000 K": 46.9}, "isochoric_heat_capacity_J_per_K_mol_atoms": {"50 K": 2.6, "100 K": 7.9, "200 K": 15.5, "298 K": 19.4, "600 K": 23.2, "1000 K": 24.3}, "isochoric_specific_heat_at_298_K_J_per_g_K": 0.453, "mean_on_site_force_constant_N_per_m": {"Y": 246, "Ge": 574, "O": 202}, "rms_displacement_along_one_axis_at_298_K_Å": {"Y": 0.068, "Ge": 0.065, "O": 0.086}, "rms_displacement_along_one_axis_at_0_K_Å": {"Y": 0.035, "Ge": 0.035, "O": 0.056}, "rms_displacement_by_axis_at_298_K_Å": {"Y": {"a": 0.075, "b": 0.064, "c": 0.065}, "Ge": {"a": 0.071, "b": 0.064, "c": 0.06}, "O": {"a": 0.094, "b": 0.082, "c": 0.082}}}, "ground_state": {"method": "r²SCAN", "program": "dft", "energy_above_hull_meV_per_atom": 0, "magnetic_order": "none"}, "notes_on_the_results": {"notes": ["The optical frequencies at Γ are without the shift of the longitudinal modes, which takes none above the highest.", "The zone's boundary is listed only where a wave doubles the cell. The softest mode there has 63% of its kinetic energy on Y, 23% on O and 13% on Ge, and moves the atoms mostly along c."]}, "run_times": {"this_property": ["r²SCAN single point, 197 runs: from 21 s (52 atoms, 32 k-points) to 74 s (104 atoms, 16 k-points) on 16 vCPUs (AMD EPYC), summing to 2.8 h.", "r²SCAN DFPT permittivity and Born charges with their ground state (52 atoms, 16 k-points, further k-points of its own for the field's response): 83 s on 16 vCPUs (AMD EPYC).", "phonopy, phonon spectrum and thermal properties from given force constants (52 atoms): 12 s on 4 vCPUs (AMD EPYC).", "phonopy, phonon density of states from given force constants (52 atoms): 4 s on 4 vCPUs (AMD EPYC).", "phonopy, phonon dispersion from given force constants (52 atoms): 3 s on 4 vCPUs (AMD EPYC).", "Together these used 46 vCPU-hours."]}}